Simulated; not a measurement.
{"series": "Local modes of Ge_Si–N_i in silicon, by charge", "what_changes": "the charge", "about": "These values are gathered from the members' own records, and the series may have further members that aren't given here. A pair of members is compared in the methods that have both. The methods disagree on it if two put it in opposite orders, each by more than any stated margin, and it's otherwise too close to tell if one is within that margin. Signs are counted likewise. A percentage is null where the mean size is within the margin. Agreement between methods doesn't show that they're right.", "quantities": [{"quantity": "the harmonic wavenumber of the highest local vibrational mode of the defect's light atoms and their neighbours, in cm⁻¹", "methods_and_checks": ["Plane-wave PAW DFT in VASP, by finite displacements, in cells of 64 to 224 sites. Each method relaxes the defect itself, on one fixed lattice. A mode counts as local only outside the host's phonon bands, so a defect with none may still vibrate faster than one whose mode lies in a gap between them. Another method's value is for the mode that is highest in r²SCAN, though it may not be that method's own highest. It's r²SCAN's value times their ratio, which may be from a smaller cell or fewer k-points. A small v is a vacancy. For modes of heavier atoms, r²SCAN passed a check against 45 measured lines in semiconductors, with none in an oxide. It found no mode for one. Its harmonic values of the rest were 2.0% off on average and 9% at worst, and its changes between defects in one host were 8% off, with the right sign in 269 of the 270 that were over 3%. HSE06 was about 2% off, and PBEsol and RPBE 3 to 4% too low."], "members": [{"member": "-1", "note": "In r²SCAN it lies 136% above the host's phonon bands. The light atom with the largest share is N (80%), which is nearest to Si at 1.64 Å and Si at 1.64 Å.", "r²SCAN": 1225.0, "HSE06": 1232.0, "PBEsol": 1140.0, "RPBE": 1149.0}, {"member": "0", "note": "In r²SCAN it lies 71% above the host's phonon bands. The light atom with the largest share is N (77%), which is nearest to Si at 1.73 Å and Si at 1.76 Å.", "r²SCAN": 889.0, "HSE06": 895.0, "PBEsol": 871.0, "RPBE": 863.0}, {"member": "+1", "note": "In r²SCAN it lies 70% above the host's phonon bands. The light atom with the largest share is N (71%), which is nearest to Si at 1.70 Å and Si at 1.78 Å.", "r²SCAN": 882.0, "HSE06": 899.0, "PBEsol": 850.0, "RPBE": 851.0}], "agreement": {"margin": 10.0, "all methods": {"on_each_member's_sign": {"agree": 3, "disagree": 0}, "on_each_pair's_order": {"agree": 2, "disagree": 0, "too_close_to_tell": 1}}, "HSE06 against r²SCAN": {"on_each_member's_sign": {"agree": 3, "disagree": 0}, "on_each_pair's_order": {"agree": 2, "disagree": 0, "too_close_to_tell": 1}, "mean_difference": 10.0, "mean_absolute_difference_as_percent_of_the_mean_size": 1.0, "mean_absolute_difference_in_changes_between_members_as_percent_of_their_mean_size": 3.2}, "PBEsol against r²SCAN": {"on_each_member's_sign": {"agree": 3, "disagree": 0}, "on_each_pair's_order": {"agree": 2, "disagree": 0, "too_close_to_tell": 1}, "mean_difference": -45.0, "mean_absolute_difference_as_percent_of_the_mean_size": 4.5, "mean_absolute_difference_in_changes_between_members_as_percent_of_their_mean_size": 19.5}, "RPBE against r²SCAN": {"on_each_member's_sign": {"agree": 3, "disagree": 0}, "on_each_pair's_order": {"agree": 2, "disagree": 0, "too_close_to_tell": 1}, "mean_difference": -44.3, "mean_absolute_difference_as_percent_of_the_mean_size": 4.4, "mean_absolute_difference_in_changes_between_members_as_percent_of_their_mean_size": 14.6}}}]}